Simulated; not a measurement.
{"formula": "BaBi2O6", "space_group": "Fddd", "property": "band gap", "method": {"name": "HSE06, without phonons or spin–orbit coupling, but for the values that name the coupling", "program": "dft", "known_error": "In our tests on 150 semiconductors to which it gave 1 to 4 eV, HSE06 missed the measured gap by 0.3 eV on average, and was up to about 1 eV too narrow in ionic ones."}, "notes": ["The change that spin–orbit coupling makes to the gap is from HSE06 made self-consistent with it."], "values": {"band_gap_eV": 2.5, "gap_type": "direct", "valence_top_at": "Γ", "conduction_bottom_at": "Γ", "least_direct_gap_eV": 2.5, "band_gap_with_spin_orbit_eV": 2.54, "least_direct_gap_with_spin_orbit_eV": 2.54}, "measured": ["Measured on BaBi2O6 (PbSb2O6 type, P-31m): band gap 1.93 eV.", "Measured on BaBi2O6 (P-31m): optical gap 2.6 eV (diffuse reflectance).", "Measured on BaBi2O6 (P-31m): optical gap 1.93 eV (diffuse reflectance)."], "structure": {"origin_choice": 2, "cell": {"a": 7.96, "b": 8.138, "c": 19.291}, "sites": [["Ba", "8a", 0.125, 0.125, 0.125], ["Bi", "16g", 0.125, 0.125, 0.5403], ["O", "16e", 0.4572, 0.125, 0.125], ["O", "32h", 0.087, 0.3695, 0.027]], "relaxed_in": "r²SCAN", "starting_structure": "a guess, made by putting other elements into another crystal's structure, and relaxing or resizing it with learned potentials"}, "ground_state": {"method": "r²SCAN", "program": "dft", "energy_above_hull_meV_per_atom": 24, "band_gap_eV": 1.61, "band_gap_with_spin_orbit_eV": 1.64, "magnetic_order": "none"}, "notes_on_the_results": {"notes": ["The remaining notes are on the crystal's structure and ground state.", "The crystal lies 24 meV per atom above another structure of this formula, one built by analogy with a form of SrBi₂O₆, in space group P-31m."]}, "run_times": {"this_property": ["HSE06 single point with band energies (18 atoms, 32 k-points, bands at 1 k-point): 22 s on 16 vCPUs (AMD EPYC).", "HSE06 single point (18 atoms, 12 k-points): 8 s on 16 vCPUs (AMD EPYC).", "HSE06+SOC single point (18 atoms, 12 k-points): 30 s on 16 vCPUs (AMD EPYC).", "Together these used 16 vCPU-minutes."]}}